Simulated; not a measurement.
{"material": "P6₃/mmc La(0001) on C2/c Ta₂O₅(110)", "family": "metals on semiconductors and insulators", "design": {"substrate": "Ta2O5", "film": "La", "fit": 1}, "method": "One abrupt interface between two stoichiometric slabs in vacuum, at 0 K, with the film strained to the substrate. Indices are on the axes of each space group's standard setting. Each crystal was relaxed beforehand in r²SCAN+rVV10 in VASP. The learned potential PET-MAD ranked its faces and endings, and with D3 chose the arrangement, and but for magnetic metals and some other magnets set the film's thinning and inner displacements and each slab's far face, which DFT holds as they are. r²SCAN+rVV10 in our DFT code (PAW, 480 eV, dipole correction) relaxed up to 6 Å on each side of the interface, and the same atoms of each slab alone, for up to three pairs of endings. The values are those of the pair with the highest work of separation less the cost of its two cuts, which is the potential's less what the bare slabs gain in DFT. Band edges are those of the unstrained bulk crystals in HSE06, plus any spin–orbit shift from r²SCAN in VASP, lined up by the atoms' potentials in each slab's middle, and followed to the interface along any field there.", "check_against_measurements": {"summary": "The barriers were compared with published measurements on 249 pairs, whatever face was measured and with a pair's two barriers related by its measured gap, and were 0.45 eV off for electrons and 0.53 for holes (root mean square), with the largest misses on wide gaps. Their differences between two substrates under one metal beat predicting none, though for electrons only narrowly without the gaps of over 5 eV, but those between two metals on one substrate didn't: they were 0.44 eV off against 0.38, though 70% of those measured at 0.2 eV or more had the right sign. The works were compared with those of 62 pairs, mostly from liquid drops on ceramics or glass and then raised by 28% (the median by which the solid metals' calculated surface energies exceed their liquids' measured surface tensions), and were 0.76 J/m² too high on average, most of all on nitrides, SiC and diamond, and their differences were worse than predicting none (1.04 against 0.54 J/m²). The dipole is unchecked. Where two metals' barriers were calculated to differ by 0.65 eV or more, the measured difference was typically a third of that, so a ranking of metals is the calculation's, and may not hold in real contacts. The 25 electron barriers that were calculated at 0.6 eV or less, with 1.5 eV or more for holes, were 0.5 eV too low on average. About a fifth of the library was added after this comparison: most of its magnets, ordered alloys and semimetals, every crystal of over 24 atoms, and those with Pr, Nd or a noble gas. Eleven electron barriers with those metals, seven of them Cr's, were then 0.77 eV off, or 0.43 without Cr on BN, which was 2.2 eV too low. Three more were stopped unfinished.", "properties": {"electron barrier": {"bar": "missed, with an error in a change of substrate of 0.63 eV, against a bar of 0.40 and 1.31 for predicting no change", "least_change_taken_as_resolved": "0.65 eV"}, "hole barrier": {"bar": "missed, with an error in a change of substrate of 0.80 eV, against a bar of 0.40 and 1.71 for predicting no change", "least_change_taken_as_resolved": "0.8 eV"}}, "failed": {"a barrier's change between two metals on one substrate": "an error of 0.44 eV, against a bar of 0.40 and 0.38 for predicting no change", "work of separation": "an error in a change of 1.04 J/m², against a bar of 0.45 and 0.54 for predicting no change"}}, "known_limit": "Against measurements of liquid metals on crystals with a gap, this method's works of separation did worse than predicting no change. They are those of ideal, clean faces, and can be many times the measured ones, above all on diamond, SiC and nitrides. Our DFT code often warns that a k-mesh, which is shifted off Γ, lacks the crystal's symmetry. For 107 bulk crystals with that warning, the HSE06 gaps were within 0.1 eV of VASP's. Its effect on the slabs is untested.", "warnings": ["This is the B form of Ta₂O₅, which is made under pressure, and not the form of usual films.", "Nothing tests how far the two crystals would react in time, or whether this interface could be grown. Other faces, endings or oxygen contents can give very different values."], "caution": "Some of these results are doubtful; see the notes after them.", "substrate": {"formula": "Ta2O5", "space_group": "C2/c", "lattice_lengths_A": [12.798, 4.838, 5.511], "face": "(110)", "cells_in_the_ending": 1, "outer_planes_before_relaxing": "TaO₂, O₂ at 1.0 Å, TaO at 1.4 Å, TaO at 2.2 Å", "on_the_relaxed_bare_face": "each element's outermost atom lies at a depth of 0.0 Å for O and 0.6 Å for Ta", "hse06_gap_eV": 4.69, "r2scan_rvv10_gap_without_spin_orbit_coupling_eV": 3.68, "spin_orbit_coupling_included": true, "bare_ionisation_energy_eV": 7.62, "bare_electron_affinity_eV": 2.94}, "film": {"formula": "La", "space_group": "P6_3/mmc", "lattice_lengths_A": [3.75, 3.75, 11.956], "face": "(0001)", "cells_in_the_ending": 1, "outer_planes_before_relaxing": "La, La at 3.0 Å", "note": "The lattice lengths are the unstrained crystal's, and the bare levels the strained film's.", "bare_work_function_eV": 3.36}, "fit": "6 cells of La(0001) on 2 of Ta₂O₅(110), with [11-20] along [1-12], in 73.3 Å² and 136 atoms; the film is strained by +3.2% and −2.7% in the plane and −0.2% along its normal", "values": {"electron_barrier_eV": 0.64, "hole_barrier_eV": 4.05, "work_of_separation_J_per_m2": 2.48, "shortest_distance_across_A": 2.33, "interface_dipole_eV": -0.22}, "standard_errors": {}, "definitions": {"electron_barrier_eV": "The substrate's conduction edge less the Fermi level.", "hole_barrier_eV": "The Fermi level less the substrate's valence edge.", "work_of_separation_J_per_m2": "The energy to part the interface into two relaxed slabs, with the film still strained.", "shortest_distance_across_A": "The shortest distance between an atom of the substrate and one of the film.", "interface_dipole_eV": "How far joining raises the film's levels against the substrate's, from where a common vacuum level puts them."}, "search": ["the learned potential PET-MAD, with D3's dispersion, relaxed 32 placings, and has a work of separation of 2.42 J/m² for this one", "Ta₂O₅ ends, before relaxing and in one cell of its face, in TaO₂, O₂ at 1.0 Å, TaO at 1.4 Å, TaO at 2.2 Å", "La ends, before relaxing and in one cell of its face, in La, La at 3.0 Å"], "other_endings": [], "bonding": "shortest distance across 2.33 Å (La–O, the film's atom first); contacts within 1.17 times their covalent radii and 0.7 Å of both atoms' shortest: La–O 24.5 per nm² at 2.33–2.78 Å", "structure": {"cell_A": [[3.926, 6.655, 0.0], [-7.096, 6.655, 0.0], [0.0, 0.0, 40.96]], "symbols": "O Ta O O O Ta O O Ta O O O Ta O O Ta O O O Ta O O Ta O O O Ta O O Ta O O O Ta O O Ta O O O Ta O O Ta O O O Ta O O Ta O O O Ta O O Ta O O O Ta O O Ta O O O Ta O O Ta O O O Ta O O Ta O O O Ta O O Ta O O O Ta O O Ta O O O Ta O O Ta O O O Ta O O Ta O O O Ta O La La La La La La La La La La La La La La La La La La La La La La La La", "substrate_atoms": 112, "positions_from_the_learned_potential_A": [[1.06, 6.51, 6.61], [-4.95, 8.28, 7.26], [-5.01, 10.1, 6.74], [-0.37, 3.93, 7.66], [0.43, 1.41, 7.76], [1.29, 5.0, 7.85], [-3.76, 8.42, 8.62], [2.85, 5.63, 8.7], [-0.53, 2.69, 9.09], [0.14, 5.96, 9.18], [1.29, 3.52, 9.51], [-3.08, 10.51, 10.25], [-3.01, 12.66, 10.22], [-0.12, 1.19, 10.32], [-4.53, 8.22, 11.24], [-4.9, 10.09, 11.29], [2.3, 5.55, 11.34], [-0.46, 5.79, 12.02], [0.66, 3.41, 12.28], [-4.19, 6.85, 12.51], [-3.68, 10.27, 12.79], [-2.66, 7.56, 13.26], [-0.57, 4.32, 13.54], [-5.41, 7.76, 13.77], [1.22, 5.38, 14.03], [-3.12, 12.29, 14.68], [0.15, 1.09, 14.8], [-0.21, 2.97, 14.85], [-4.55, 9.96, 15.71], [2.19, 5.18, 15.76], [-3.22, 7.29, 15.88], [-5.98, 7.55, 16.53], [0.66, 5.17, 16.79], [-4.19, 8.61, 17.02], [-3.68, 12.02, 17.3], [-2.66, 9.32, 17.77], [-0.57, 6.08, 18.05], [1.68, 2.86, 18.28], [-4.29, 7.14, 18.54], [0.02, 0.74, 19.24], [0.15, 2.88, 19.25], [-0.23, 4.73, 19.4], [2.52, 5.0, 20.29], [-3.34, 6.97, 20.23], [-3.23, 9.04, 20.38], [1.09, 2.69, 21.06], [-4.87, 6.94, 21.3], [-4.15, 10.26, 21.61], [-2.18, 7.2, 21.92], [-2.56, 11.05, 22.18], [-6.11, 7.86, 22.52], [1.94, 4.69, 22.99], [-4.3, 8.84, 23.06], [0.17, 2.66, 23.66], [0.13, 4.75, 23.46], [-0.33, 6.62, 23.96], [-4.45, 6.51, 6.61], [0.56, 8.28, 7.26], [-3.42, 3.45, 6.74], [-1.96, 10.58, 7.66], [-1.15, 8.06, 7.76], [-4.22, 5.0, 7.85], [1.75, 8.42, 8.62], [-2.66, 5.63, 8.7], [-2.11, 9.35, 9.09], [-5.38, 5.96, 9.18], [-0.29, 10.18, 9.51], [-1.5, 3.86, 10.25], [-1.42, 6.01, 10.22], [-1.7, 7.84, 10.32], [0.98, 8.22, 11.24], [-3.31, 3.44, 11.29], [-3.21, 5.55, 11.34], [-5.98, 5.79, 12.02], [-0.93, 10.07, 12.28], [1.32, 6.85, 12.51], [-2.1, 3.61, 12.79], [2.85, 7.56, 13.26], [-2.15, 10.97, 13.54], [0.1, 7.76, 13.77], [-4.29, 5.38, 14.03], [-1.53, 5.64, 14.68], [-1.43, 7.75, 14.8], [-1.79, 9.63, 14.85], [-2.96, 3.3, 15.71], [-3.32, 5.18, 15.76], [2.29, 7.29, 15.88], [-0.46, 7.55, 16.53], [-4.85, 5.17, 16.79], [1.32, 8.61, 17.02], [-2.1, 5.37, 17.3], [-1.07, 2.66, 17.77], [-6.08, 6.08, 18.05], [0.1, 9.52, 18.28], [1.22, 7.14, 18.54], [-1.54, 7.39, 19.26], [-1.47, 9.53, 19.22], [-1.79, 11.39, 19.37], [-2.98, 5.09, 20.37], [2.23, 6.82, 20.22], [-1.63, 2.47, 20.45], [-0.51, 9.38, 21.04], [0.64, 6.84, 21.29], [-2.69, 3.6, 21.5], [3.35, 7.15, 21.84], [-1.79, 4.61, 22.89], [-0.47, 7.88, 22.45], [-3.82, 4.51, 24.91], [1.14, 8.89, 22.97], [-1.46, 9.04, 23.89], [-1.45, 10.98, 23.75], [-5.56, 6.45, 23.86], [1.55, 7.7, 34.35], [3.34, 6.56, 31.59], [2.08, 4.9, 28.65], [-6.69, 6.53, 26.09], [-4.09, 4.37, 34.35], [-2.3, 3.23, 31.59], [0.55, 8.35, 28.69], [-1.93, 2.98, 25.04], [-5.8, 7.7, 34.35], [-4.01, 6.56, 31.59], [-5.4, 5.12, 29.06], [-3.02, 6.73, 24.15], [-0.42, 4.37, 34.35], [1.37, 3.23, 31.59], [0.06, 2.16, 28.48], [-4.83, 10.03, 25.2], [-2.13, 7.7, 34.35], [-0.34, 6.56, 31.59], [-1.93, 5.14, 28.35], [0.33, 6.12, 26.36], [-3.84, 11.03, 34.35], [-2.05, 9.89, 31.59], [-3.41, 8.18, 28.28], [-1.4, 9.73, 26.58]], "relaxed_positions_A": [[1.06, 6.51, 6.61], [-4.95, 8.28, 7.26], [-5.01, 10.1, 6.74], [-0.37, 3.93, 7.66], [0.43, 1.41, 7.76], [1.29, 5.0, 7.85], [-3.76, 8.42, 8.62], [2.85, 5.63, 8.7], [-0.53, 2.69, 9.09], [0.14, 5.96, 9.18], [1.29, 3.52, 9.51], [-3.08, 10.51, 10.25], [-3.01, 12.66, 10.22], [-0.12, 1.19, 10.32], [-4.53, 8.22, 11.24], [-4.9, 10.09, 11.29], [2.3, 5.55, 11.34], [-0.46, 5.79, 12.02], [0.66, 3.41, 12.28], [-4.19, 6.85, 12.51], [-3.68, 10.27, 12.79], [-2.66, 7.56, 13.26], [-0.57, 4.32, 13.54], [-5.41, 7.76, 13.77], [1.22, 5.38, 14.03], [-3.12, 12.29, 14.68], [0.15, 1.09, 14.8], [-0.21, 2.97, 14.85], [-4.55, 9.96, 15.71], [2.19, 5.18, 15.76], [-3.22, 7.29, 15.88], [-5.98, 7.55, 16.53], [0.66, 5.17, 16.79], [-4.19, 8.61, 17.02], [-3.68, 12.02, 17.3], [-2.66, 9.32, 17.77], [-0.57, 6.08, 18.05], [1.68, 2.86, 18.28], [-4.29, 7.14, 18.54], [0.05, 0.72, 19.23], [0.12, 2.86, 19.31], [-0.21, 4.74, 19.38], [2.59, 5.15, 20.29], [-3.3, 6.96, 20.27], [-3.21, 9.07, 20.31], [1.15, 2.79, 21.05], [-4.81, 7.04, 21.35], [-4.12, 10.35, 21.45], [-2.07, 7.32, 21.87], [-2.41, 10.96, 22.03], [-6.04, 7.99, 22.62], [2.22, 4.79, 22.94], [-4.25, 8.93, 23.05], [0.31, 3.1, 23.49], [0.37, 5.12, 23.1], [-0.31, 6.78, 24.01], [-4.45, 6.51, 6.61], [0.56, 8.28, 7.26], [-3.42, 3.45, 6.74], [-1.96, 10.58, 7.66], [-1.15, 8.06, 7.76], [-4.22, 5.0, 7.85], [1.75, 8.42, 8.62], [-2.66, 5.63, 8.7], [-2.11, 9.35, 9.09], [-5.38, 5.96, 9.18], [-0.29, 10.18, 9.51], [-1.5, 3.86, 10.25], [-1.42, 6.01, 10.22], [-1.7, 7.84, 10.32], [0.98, 8.22, 11.24], [-3.31, 3.44, 11.29], [-3.21, 5.55, 11.34], [-5.98, 5.79, 12.02], [-0.93, 10.07, 12.28], [1.32, 6.85, 12.51], [-2.1, 3.61, 12.79], [2.85, 7.56, 13.26], [-2.15, 10.97, 13.54], [0.1, 7.76, 13.77], [-4.29, 5.38, 14.03], [-1.53, 5.64, 14.68], [-1.43, 7.75, 14.8], [-1.79, 9.63, 14.85], [-2.96, 3.3, 15.71], [-3.32, 5.18, 15.76], [2.29, 7.29, 15.88], [-0.46, 7.55, 16.53], [-4.85, 5.17, 16.79], [1.32, 8.61, 17.02], [-2.1, 5.37, 17.3], [-1.07, 2.66, 17.77], [-6.08, 6.08, 18.05], [0.1, 9.52, 18.28], [1.22, 7.14, 18.54], [-1.54, 7.37, 19.19], [-1.44, 9.53, 19.24], [-1.77, 11.4, 19.35], [-2.98, 5.1, 20.31], [2.19, 7.06, 20.35], [-1.58, 2.39, 20.42], [-0.35, 9.2, 20.84], [0.72, 6.7, 21.61], [-2.88, 3.82, 21.76], [3.46, 7.22, 21.89], [-1.57, 4.74, 22.83], [-0.45, 8.23, 22.59], [-3.7, 4.44, 24.91], [1.38, 8.89, 23.02], [-1.49, 9.07, 24.04], [-1.19, 11.03, 23.44], [-5.4, 6.41, 23.78], [2.0, 7.48, 34.5], [3.79, 6.34, 31.74], [2.26, 4.95, 28.77], [-6.4, 6.42, 25.95], [-3.63, 4.15, 34.5], [-1.84, 3.01, 31.74], [0.57, 8.37, 28.82], [-1.62, 3.09, 24.97], [-5.34, 7.48, 34.5], [-3.56, 6.34, 31.74], [-5.2, 4.99, 29.03], [-2.94, 6.69, 23.98], [0.04, 4.15, 34.5], [1.83, 3.01, 31.74], [0.2, 1.88, 28.68], [-4.78, 10.12, 25.07], [-1.67, 7.48, 34.5], [0.12, 6.34, 31.74], [-1.66, 5.02, 28.59], [0.65, 6.41, 26.15], [-3.38, 10.8, 34.5], [-1.59, 9.66, 31.74], [-3.42, 8.15, 28.67], [-1.26, 9.78, 26.4]], "largest_force_eV_per_A": 0.078}, "notes_on_the_results": {"warnings": ["The joined cell has rearranged, moving an atom of O in Ta₂O₅ by 2.1 Å and an atom of La in La by 1.8 Å, and another search could end elsewhere.", "The crystals have begun to react or mix, and the values include that. These atoms have lost at least half of their shortest bonds to their own crystal, and are bonded to the other: 1 O of Ta₂O₅ (from Ta to La).", "In the joined cell, through much of the slab of La, some distances between neighbours have changed by about 0.4 Å beyond any strain, so it may no longer have the structure that is named."]}, "run_times": ["structure search with the learned potential PET-MAD and D3 (136 atoms): 403 s on 16 vCPUs (AMD EPYC).", "r²SCAN+rVV10 potentials and edges of a bulk crystal in our DFT code (14 atoms): 9 s on 16 vCPUs (Intel Xeon).", "HSE06 band edges of a bulk crystal in our DFT code (14 atoms): 10 s on 16 vCPUs (AMD EPYC).", "r²SCAN+rVV10 relaxation of a slab in our DFT code, 2 runs (24 to 136 atoms): 232 to 3,517 s each on 16 vCPUs (AMD EPYC).", "r²SCAN+rVV10 single point of a slab in our DFT code, 2 runs (24 to 136 atoms): 63 to 1,231 s each on 16 vCPUs (AMD EPYC).", "r²SCAN+rVV10 relaxation of a slab in our DFT code (112 atoms): 51 s on 16 vCPUs (AMD EPYC).", "r²SCAN+rVV10 single point of a slab in our DFT code (112 atoms): 82 s on 16 vCPUs (AMD EPYC)."]}